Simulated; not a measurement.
{"formula": "Sr3NiIn3Ge2", "space_group": "P-62m", "property": "Bader charges", "method": {"name": "r²SCAN, with Bader's analysis of the density", "program": "our DFT code", "known_error": "In our tests on over 100 crystals, our DFT code's and VASP's mean charges of an element differed by 0.01 e in the median, and by about 0.3 e at most, in perchlorates, where our DFT code's match a calculation with all the electrons."}, "notes": ["A Bader charge is not an oxidation state: in a salt it's usually smaller, and in an alloy it also counts how the atoms share the space.", "Our own script averages the atoms' charges, and gives any maximum of the density on a bond between two like atoms of a non-metal or metalloid to those atoms.", "Electrons between the atoms, as in an electride, count as an atom's unless the density has a maximum there."], "structure": {"cell": {"a": 7.535, "c": 4.577}, "sites": [["Sr", "3f", 0.4128, 0, 0], ["Ni", "1a", 0, 0, 0], ["In", "3g", 0.7652, 0, 0.5], ["Ge", "2d", "1/3", "2/3", 0.5]], "relaxed_in": "r²SCAN", "starting_structure": "a guess, made by putting other elements into a known structure and scaling its cell"}, "values": {"mean_charges_e": {"Sr": 1.32, "Ni": -0.74, "In": -0.18, "Ge": -1.34}, "mean_basin_volumes_Å3": {"Sr": 19.3, "Ni": 21.3, "In": 27.2, "Ge": 32.1}}, "ground_state": {"method": "r²SCAN", "program": "our DFT code", "energy_above_hull_meV_per_atom": 103, "magnetic_order": "none"}, "run_times": {"this_property": ["Our DFT code, r²SCAN single point with Bader charges (9 atoms, 539 k-points): 33 s on 4 vCPUs (AMD EPYC)."]}}